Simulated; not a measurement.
{"reaction": "Co(CO)2(NO) + HCl → CoHCl(CO)2(NO)", "what": "Oxidative addition in the gas: the metal inserts into the Cl–H bond of HCl.", "about": "One reaction of two uncharged molecules in the gas. The first is a precursor for atomic layer or chemical vapour deposition, a fragment of one or the product of its earlier exchanges, and the other a co-reactant, etchant, by-product or radical that it may meet. Such reactions run where doses overlap, and are only analogues of those on a surface. The reaction was listed by rule, so the same pair may react faster in another way, and its molecules may never have been made. Each is taken as a monomer, though some, such as BH3 and many of Al's, dimerise. Formulas show which atoms are joined, and no multiple bonds.", "method": {"program": "PySCF 2.15.1, in Gaussian basis sets with density fitting. Elements beyond Kr have scalar-relativistic core potentials, and lighter ones no relativity.", "search": "The learned potential OrbMol-v2 searched each molecule's shapes, conformers and spins. It sought the path from random guesses with the bonds half made, and by drawing the free molecules together, and followed each saddle down on both sides. Isomers of one complex are taken to interconvert freely.", "structures": "The lowest few forms of each molecule and the lowest path's saddles were relaxed in ωB97X-D3(BJ), in def2-TZVP with def2-SVP on C and H. So were that path's intermediates, and the reactants' complex and the deepest one where the potential binds them by over 34 kJ/mol, in one whole spin. That functional also gave the harmonic vibrations (by finite differences), the dipoles, the Mayer bond orders and the Hirshfeld charges, whose free atoms are spherical, spin-restricted Hartree–Fock ones.", "energies": "Single points on those structures in def2-TZVPD, with no counterpoise correction. ωB97M-V is the main method, and each molecule has the spin that is lowest in it. Open shells are unrestricted, and so is a singlet saddle, pair's complex or molecule with a partly filled d shell, where ωB97X-D3(BJ) finds that lower. Those states were tested for stability only in that functional, from which the others start. The d⁰ molecules of Cr, Ru and Os were tested too, unless a doubt says otherwise, but are taken as open shells only where all four functionals prefer that by 8 kJ/mol or more, since exact exchange favours it. Other singlet molecules are restricted and untested. r²SCAN has no exact exchange, and usually puts barriers too low. Spin–orbit coupling is left out, but for the levels of free O, OH and halogen atoms, which are from separate first-order PBE0 runs in our DFT code.", "thermal_terms": "Ideal gases at 1 bar, of rigid rotors with unscaled harmonic vibrations, each in one conformer. The entropy of modes under about 100 cm⁻¹ is damped by Grimme's formula. All the methods share these terms.", "rates": "Transition-state theory from the free reactants over each saddle, with Eckart's tunnelling. That is in series with their meeting, as hard spheres 5 Å across, and with the products' parting, by detailed balance with such a meeting (or for a single product, with its falling apart at kT/h). They're forward rates, in the limit of high pressure, with any complex in a steady state. An error of 10 kJ/mol changes one eightfold at 300 °C. The shared entropies' error can be tenfold too, and isn't in the spread."}, "known_errors": ["Against measurements on small molecules, ωB97M-V missed three of our five marks. Its reaction enthalpies are off by 7 kJ/mol on average (8%) in 27 cases with no transition metal, which passed, and by 20 (24%) in 14 with one, which missed. Its 16 rates of abstraction are off threefold on average, which passed. Its 12 other rates are off twentyfold, and their changes between like cases by 106%, which missed. The worst are its only two of transition metals: Ti(NMe2)4 with NH3 is ten million times too slow, for no known reason, and Fe(CO)4 with H2, which changes spin, 20,000 times too fast. Its 20 activation energies are off by 7 kJ/mol (42%), which missed. In that order CCSD(T), which lacks that Ti case, is off by 6%, 16%, elevenfold, eightfold and 21%. Four more cases have no calculated rate. Nearly all the rates are of silanes and germanes, and none is of Mo, W, Ru, Rh or Ir, nor of an exchange between centres, a silylation, an addition to an oxo or a transfer of O.", "In 47 random cases with a rate, most of them small, a separate search from other random starts gave one over ten times higher in 1 (2%), by 300,000 times, and over ten times lower in 2.", "DFT refines only the potential's lowest saddle for a stage, unless that fails. "], "molecules": {"Co(CO)2(NO)": {"spin": "singlet", "charges_e": ["Co +0.10"], "dipole_D": 2.13, "symmetry_number": 1}, "HCl": {"spin": "singlet", "reacting_bonds": ["Cl–H 1.28 Å, order 0.99"], "charges_e": ["Cl -0.13"], "dipole_D": 1.26, "symmetry_number": 1}, "CoHCl(CO)2(NO)": {"spin": "singlet", "other_spins_over_it_kJ_mol": {"triplet": {"ωB97M-V": 27.5, "PW6B95-D3(BJ)": 33.9, "PBE0-D3(BJ)": 39.7, "r²SCAN-D4": 84.4}}, "reacting_bonds": ["Co–Cl 2.25 Å, order 0.86", "Co–H 1.47 Å, order 0.81"], "charges_e": ["Co +0.03"], "dipole_D": 3.93, "symmetry_number": 1}}, "the_parted_bond_in_the_product": "Cl–H 3.71 Å, order 0.03", "reaction_enthalpy_at_298_K_kJ_mol": {"ωB97M-V": -22.0, "PW6B95-D3(BJ)": -11.4, "PBE0-D3(BJ)": -11.1, "r²SCAN-D4": -38.5, "range": "27.4 kJ/mol, 132% of their mean size", "signs": "agree"}, "of_which_zero_point_kJ_mol": 8.7, "reaction_entropy_at_298_K_J_mol_K": -145.7, "ωB97M-V_reaction_free_energy_at_1_bar_kJ_mol": {"100 °C": 32.8, "200 °C": 47.9, "300 °C": 63.1, "400 °C": 78.2}, "paths": [{"whole_spin": "singlet", "tries": 192, "path": "The lowest found. A lower one may exist.", "stages": [{"saddle_between": "the reactants' complex and the product, by descents in DFT", "imaginary_mode_cm-1": "733i", "enthalpy_over_the_free_reactants_at_298_K_kJ_mol": {"ωB97M-V": 20.6, "PW6B95-D3(BJ)": 22.2, "PBE0-D3(BJ)": 14.5, "r²SCAN-D4": -19.6, "range": "41.8 kJ/mol, 217% of their mean size", "signs": "differ"}, "of_which_zero_point_kJ_mol": 1.7, "entropy_at_298_K_J_mol_K": -140.5, "parting": ["Cl–H 1.76 Å, order 0.28"], "forming": ["Co–Cl 2.28 Å, order 0.71", "Co–H 1.49 Å, order 0.58"], "charge_on_the_first_reactants_atoms_e": 0.18, "spin_on_them": 0.06, "structure_Å": "Co 0.00 0.00 0.00; C 0.44 0.98 -1.56; O 0.65 1.58 -2.50; C -0.76 -1.51 -0.72; O -1.22 -2.45 -1.12; N 1.41 -0.35 0.92; O 2.28 -0.94 1.38; Cl -1.71 1.29 0.79; H -0.94 -0.26 1.12"}]}], "rates": {"°C": [100, 200, 300, 400], "log10_rate_constant_cm3_per_molecule_and_s": {"ωB97M-V": [-16.5, -15.8, -15.3, -15.0], "PW6B95-D3(BJ)": [-16.7, -16.0, -15.5, -15.1], "PBE0-D3(BJ)": [-15.7, -15.2, -14.8, -14.5], "r²SCAN-D4": [-11.1, -11.5, -11.8, -11.9], "range": [5.6, 4.5, 3.7, 3.2]}, "ωB97M-V_log10_chance_per_collision": [-7.1, -6.5, -6.0, -5.7], "ωB97M-V_limited_at_300_°C_by": "a saddle", "ωB97M-V_tunnelling_factor_at_the_highest_saddle": [1.4, 1.3, 1.2, 1.1]}, "doubts": ["A single product has to lose its energy in collisions, so at a reactor's low pressure the rate can be far lower, or the product may fall apart in another way.", "Some of these results are doubtful; see the notes after them."], "notes_on_the_results": {"doubts": ["Co(CO)2(NO) mixes spins (⟨S²⟩ is 1.15 in ωB97M-V, for 0), so one determinant describes it poorly, and nothing was projected out.", "CoHCl(CO)2(NO) mixes spins (⟨S²⟩ is 0.50 in ωB97M-V, for 0), so one determinant describes it poorly, and nothing was projected out.", "The singlet saddle mixes spins (⟨S²⟩ is 0.70 in ωB97M-V, for 0), so one determinant describes it poorly, and nothing was projected out.", "A complex mixes spins (⟨S²⟩ is 1.34 in ωB97M-V, for 0), so one determinant describes it poorly, and nothing was projected out.", "The product's values are for its lowest isomer, whose new ligands are 177° apart. The path may end in a higher isomer that has them side by side, and no way between the two was sought."]}, "run_times": ["search over shapes, conformers and spins, with the learned potential OrbMol-v2, 3 runs (2 to 9 atoms): 10 to 32 s each on 4 vCPUs (AMD EPYC, Intel Xeon).", "ωB97X-D3(BJ) relaxations and vibrations, and single points in four functionals, in PySCF, 2 runs (7 to 9 atoms): 917 to 3,023 s each on 16 vCPUs (AMD EPYC, Intel Xeon).", "ωB97X-D3(BJ) relaxations and vibrations, and single points in four functionals, in PySCF (2 atoms): 8 s on 4 vCPUs (AMD EPYC).", "search for a reaction's path, with the learned potential OrbMol-v2, 2 runs (9 atoms): 309 to 485 s each on 16 vCPUs (AMD EPYC).", "ωB97X-D3(BJ) saddle search and vibrations, and single points in four functionals, in PySCF (9 atoms): 4,855 s on 8 vCPUs (Intel Xeon).", "ωB97X-D3(BJ) relaxation of a complex, its vibrations, and single points in four functionals, in PySCF (9 atoms): 1,814 s on 8 vCPUs (AMD EPYC)."]}